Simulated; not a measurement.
{"series": "Adsorption of the methylaluminium chlorides on hydroxylated wurtzite ZnO(10-10), with 3.0 terminal OH, 3.0 bridging OH and 3.0 H₂O per nm², beyond DFT", "what_changes": "the number of Cl", "about": "These values are gathered from the members' own records, and the series may have further members that aren't given here. A pair of members is compared in the methods that have both. The methods disagree on it if two put it in opposite orders, each by more than any stated margin, and it's otherwise too close to tell if one is within that margin. Signs are counted likewise. A percentage is null where the mean size is within the margin. Agreement between methods doesn't show that they're right.", "quantities": [{"quantity": "adsorption energy, in eV", "methods_and_checks": ["Plane-wave PAW DFT, with one adsorbate in a periodic slab's cell. A learned potential proposed the poses, r²SCAN+rVV10 relaxed the best, and the other functionals took its lowest structure, which they relaxed again on metals and left as it was elsewhere, so another form may be lower in them. Each value is for the lowest structure found in which the adsorbate stays whole, counted from the clean slab and the free adsorbate, and is negative for binding. A member that reacted in every start, or in effect in its lowest structure, is missing. Reactions weren't searched for and no barrier was calculated, so a member with no remark on a lower product may be only metastable too. Members can also differ in their cell, as each one's coverage shows, and unlike surfaces in their slab's thickness and in how fully they're ended. The methods beyond DFT are single points on r²SCAN+rVV10's structures. The RPA takes the whole slab and PBEsol's orbitals, and rSE adds renormalised single excitations. A CCSD(T)-corrected value is RPA+rSE's on the slab, or failing that r²SCAN+rVV10's, plus CCSD(T)'s difference from it on a capped cluster."], "members": [{"member": "AlMe3", "note": "0.7 per nm²; Al bonded to the surface's O at 1.87 Å, with 1 O–H bond of the slab opened; counted from the monomer, though its vapour can be largely dimers; in r²SCAN+rVV10 its class is unchecked against measurements; in RPA+rSE its class is unchecked against measurements", "RPA+rSE": -1.5, "RPA": -1.3, "r²SCAN+rVV10": -1.63, "rev-vdW-DF2": -1.35, "RPBE-D3": -1.47, "HSE06-D3": -1.62, "ωB97M-V": -1.59}, {"member": "AlMe2Cl", "note": "0.7 per nm²; Al bonded to the surface's O at 1.82 Å, hydrogen-bonded, with 1 O–H bond of the slab opened; counted from the monomer, though its vapour can be largely dimers; in r²SCAN+rVV10 its class is unchecked against measurements; in RPA+rSE its class is unchecked against measurements", "RPA+rSE": -1.92, "RPA": -1.75, "r²SCAN+rVV10": -2.08, "rev-vdW-DF2": -1.76, "RPBE-D3": -1.78, "HSE06-D3": -2.08, "ωB97M-V": -2.05}, {"member": "AlCl3", "note": "0.7 per nm²; Al bonded to the surface's O at 1.84 Å, hydrogen-bonded, with 1 O–H bond of the slab opened; counted from the monomer, though its vapour can be largely dimers; in r²SCAN+rVV10 its class is unchecked against measurements; in RPA+rSE its class is unchecked against measurements", "RPA+rSE": -2.53, "RPA": -2.25, "r²SCAN+rVV10": -2.71, "rev-vdW-DF2": -2.23, "RPBE-D3": -2.13, "HSE06-D3": -2.74, "ωB97M-V": -2.72}], "agreement": {"margin": 0.05, "all methods": {"on_each_member's_sign": {"agree": 3, "disagree": 0}, "on_each_pair's_order": {"agree": 3, "disagree": 0}}, "RPA against RPA+rSE": {"on_each_member's_sign": {"agree": 3, "disagree": 0}, "on_each_pair's_order": {"agree": 3, "disagree": 0}, "mean_difference": 0.217, "mean_absolute_difference_as_percent_of_the_mean_size": 10.9, "mean_absolute_difference_in_changes_between_members_as_percent_of_their_mean_size": 10.7}, "r²SCAN+rVV10 against RPA+rSE": {"on_each_member's_sign": {"agree": 3, "disagree": 0}, "on_each_pair's_order": {"agree": 3, "disagree": 0}, "mean_difference": -0.157, "mean_absolute_difference_as_percent_of_the_mean_size": 7.9, "mean_absolute_difference_in_changes_between_members_as_percent_of_their_mean_size": 4.9}, "rev-vdW-DF2 against RPA+rSE": {"on_each_member's_sign": {"agree": 3, "disagree": 0}, "on_each_pair's_order": {"agree": 3, "disagree": 0}, "mean_difference": 0.203, "mean_absolute_difference_as_percent_of_the_mean_size": 10.3, "mean_absolute_difference_in_changes_between_members_as_percent_of_their_mean_size": 14.6}, "RPBE-D3 against RPA+rSE": {"on_each_member's_sign": {"agree": 3, "disagree": 0}, "on_each_pair's_order": {"agree": 3, "disagree": 0}, "mean_difference": 0.19, "mean_absolute_difference_as_percent_of_the_mean_size": 9.6, "mean_absolute_difference_in_changes_between_members_as_percent_of_their_mean_size": 35.9}, "HSE06-D3 against RPA+rSE": {"on_each_member's_sign": {"agree": 3, "disagree": 0}, "on_each_pair's_order": {"agree": 3, "disagree": 0}, "mean_difference": -0.163, "mean_absolute_difference_as_percent_of_the_mean_size": 8.2, "mean_absolute_difference_in_changes_between_members_as_percent_of_their_mean_size": 8.7}, "ωB97M-V against RPA+rSE": {"on_each_member's_sign": {"agree": 3, "disagree": 0}, "on_each_pair's_order": {"agree": 3, "disagree": 0}, "mean_difference": -0.137, "mean_absolute_difference_as_percent_of_the_mean_size": 6.9, "mean_absolute_difference_in_changes_between_members_as_percent_of_their_mean_size": 9.7}}}]}